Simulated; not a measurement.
{"reaction": "Si(CH3)4 + SiH2Cl2 → SiCl(CH3)3 + SiH2ClCH3", "what": "Exchange of ligands in the gas: CH3 on Si changes places with Cl on the Si of SiH2Cl2.", "about": "One reaction of two uncharged molecules in the gas. The first is a precursor for atomic layer or chemical vapour deposition, a fragment of one or the product of its earlier exchanges, and the other a co-reactant, etchant, by-product or radical that it may meet. Such reactions run where doses overlap, and are only analogues of those on a surface. The reaction was listed by rule, so the same pair may react faster in another way, and its molecules may never have been made. Each is taken as a monomer, though some, such as BH3 and many of Al's, dimerise. Formulas show which atoms are joined, and no multiple bonds.", "method": {"program": "PySCF 2.15.1, in Gaussian basis sets with density fitting. Elements beyond Kr have scalar-relativistic core potentials, and lighter ones no relativity.", "search": "The learned potential OrbMol-v2 searched each molecule's shapes, conformers and spins. It sought the path from random guesses with the bonds half made, and by drawing the free molecules together, and followed each saddle down on both sides. Isomers of one complex are taken to interconvert freely.", "structures": "The lowest few forms of each molecule and the lowest path's saddles were relaxed in ωB97X-D3(BJ), in def2-TZVP with def2-SVP on C and H. So were that path's intermediates, and the reactants' complex and the deepest one where the potential binds them by over 34 kJ/mol, in one whole spin. That functional also gave the harmonic vibrations (by finite differences), the dipoles, the Mayer bond orders and the Hirshfeld charges, whose free atoms are spherical, spin-restricted Hartree–Fock ones.", "energies": "Single points on those structures in def2-TZVPD, with no counterpoise correction. ωB97M-V is the main method, and each molecule has the spin that is lowest in it. Open shells are unrestricted, and so is a singlet saddle, pair's complex or molecule with a partly filled d shell, where ωB97X-D3(BJ) finds that lower. Those states were tested for stability only in that functional, from which the others start. The d⁰ molecules of Cr, Ru and Os were tested too, unless a doubt says otherwise, but are taken as open shells only where all four functionals prefer that by 8 kJ/mol or more, since exact exchange favours it. Other singlet molecules are restricted and untested. r²SCAN has no exact exchange, and usually puts barriers too low. Spin–orbit coupling is left out, but for the levels of free O, OH and halogen atoms, which are from separate first-order PBE0 runs in our DFT code.", "CCSD(T)": "On restricted Hartree–Fock orbitals with a frozen core, in def2-TZVPP, plus MP2's change on going to def2-QZVPP. It isn't extrapolated to a complete basis. Transition metals' outer s and p shells, and the d shells of Ga to Br and In to I, are correlated in these valence bases with no counterpoise correction, which overbinds their saddles and complexes (by up to 26 kJ/mol, or 39%, in a few tests in MP2).", "thermal_terms": "Ideal gases at 1 bar, of rigid rotors with unscaled harmonic vibrations, each in one conformer. The entropy of modes under about 100 cm⁻¹ is damped by Grimme's formula. All the methods share these terms.", "rates": "Transition-state theory from the free reactants over each saddle, with Eckart's tunnelling. That is in series with their meeting, as hard spheres 5 Å across, and with the products' parting, by detailed balance with such a meeting (or for a single product, with its falling apart at kT/h). They're forward rates, in the limit of high pressure, with any complex in a steady state. An error of 10 kJ/mol changes one eightfold at 300 °C. The shared entropies' error can be tenfold too, and isn't in the spread."}, "known_errors": ["Against measurements on small molecules, ωB97M-V missed three of our five marks. Its reaction enthalpies are off by 7 kJ/mol on average (8%) in 27 cases with no transition metal, which passed, and by 20 (24%) in 14 with one, which missed. Its 16 rates of abstraction are off threefold on average, which passed. Its 12 other rates are off twentyfold, and their changes between like cases by 106%, which missed. The worst are its only two of transition metals: Ti(NMe2)4 with NH3 is ten million times too slow, for no known reason, and Fe(CO)4 with H2, which changes spin, 20,000 times too fast. Its 20 activation energies are off by 7 kJ/mol (42%), which missed. In that order CCSD(T), which lacks that Ti case, is off by 6%, 16%, elevenfold, eightfold and 21%. Four more cases have no calculated rate. Nearly all the rates are of silanes and germanes, and none is of Mo, W, Ru, Rh or Ir, nor of an exchange between centres, a silylation, an addition to an oxo or a transfer of O.", "In 47 random cases with a rate, most of them small, a separate search from other random starts gave one over ten times higher in 1 (2%), by 300,000 times, and over ten times lower in 2.", "DFT refines only the potential's lowest saddle for a stage, unless that fails. "], "molecules": {"Si(CH3)4": {"spin": "singlet", "reacting_bonds": ["Si–C 1.88 Å, order 1.12"], "charges_e": ["Si +0.39"], "dipole_D": 0.0, "symmetry_number": 12}, "SiH2Cl2": {"spin": "singlet", "reacting_bonds": ["Si–Cl 2.04 Å, order 1.18"], "charges_e": ["Si +0.35"], "dipole_D": 1.23, "symmetry_number": 2}, "SiCl(CH3)3": {"spin": "singlet", "reacting_bonds": ["Si–Cl 2.08 Å, order 1.09"], "charges_e": ["Si +0.39"], "dipole_D": 2.32, "symmetry_number": 3}, "SiH2ClCH3": {"spin": "singlet", "reacting_bonds": ["Si–C 1.86 Å, order 1.13"], "charges_e": ["Si +0.35"], "dipole_D": 1.95, "symmetry_number": 1}}, "reaction_enthalpy_at_298_K_kJ_mol": {"ωB97M-V": -26.9, "PW6B95-D3(BJ)": -26.8, "PBE0-D3(BJ)": -27.2, "r²SCAN-D4": -26.9, "CCSD(T)": -25.0, "range": "2.2 kJ/mol, 8% of their mean size", "signs": "agree"}, "of_which_zero_point_kJ_mol": 0.1, "reaction_entropy_at_298_K_J_mol_K": 18.3, "ωB97M-V_reaction_free_energy_at_1_bar_kJ_mol": {"100 °C": -33.7, "200 °C": -35.5, "300 °C": -37.3, "400 °C": -39.1}, "paths": [{"whole_spin": "singlet", "tries": 128, "path": "The lowest found. A lower one may exist.", "stages": [{"saddle_between": "the reactants' complex and the products' complex, by descents on the potential, whose saddle is like this one", "imaginary_mode_cm-1": "180i", "enthalpy_over_the_free_reactants_at_298_K_kJ_mol": {"ωB97M-V": 217.7, "PW6B95-D3(BJ)": 210.0, "PBE0-D3(BJ)": 211.3, "r²SCAN-D4": 219.6, "CCSD(T)": 236.2, "range": "26.2 kJ/mol, 12% of their mean size", "signs": "agree"}, "of_which_zero_point_kJ_mol": 8.4, "entropy_at_298_K_J_mol_K": -174.4, "parting": ["Si–C 2.24 Å, order 0.45", "Si–Cl 2.41 Å, order 0.58"], "forming": ["Si–Cl 2.70 Å, order 0.36", "Si–C 1.97 Å, order 0.82"], "other_bonds_between_the_two": ["Si–Si 2.96 Å, order 0.13"], "charge_on_the_first_reactants_atoms_e": 0.33, "structure_Å": "C 0.00 0.00 0.00; H -0.43 0.65 0.78; H -0.51 -0.97 0.05; H -0.21 0.43 -0.99; Si 1.83 -0.13 0.29; C 2.85 1.25 -0.42; H 2.34 2.16 -0.04; H 3.88 1.26 -0.02; H 2.87 1.28 -1.51; C 2.48 -2.27 0.44; H 2.42 -3.27 -0.04; H 1.38 -2.10 0.44; H 2.88 -2.39 1.45; C 2.13 -0.02 2.13; H 3.18 -0.18 2.40; H 1.85 1.00 2.45; H 1.51 -0.72 2.71; Cl 5.41 -2.52 0.38; Si 3.83 -1.93 -0.95; H 3.94 -3.05 -1.91; H 4.39 -0.62 -1.29; Cl 1.87 -1.24 -2.17"}]}], "rates": {"°C": [100, 200, 300, 400], "log10_rate_constant_cm3_per_molecule_and_s": {"ωB97M-V": [-46.0, -39.5, -35.2, -32.1], "PW6B95-D3(BJ)": [-45.0, -38.6, -34.4, -31.5], "PBE0-D3(BJ)": [-45.2, -38.8, -34.6, -31.6], "r²SCAN-D4": [-46.3, -39.7, -35.3, -32.2], "CCSD(T)": [-48.6, -41.5, -36.8, -33.5], "range": [3.6, 2.9, 2.4, 2.0]}, "ωB97M-V_log10_chance_per_collision": [-36.6, -30.0, -25.8, -22.7], "ωB97M-V_limited_at_300_°C_by": "a saddle", "ωB97M-V_tunnelling_factor_at_the_highest_saddle": [1.0, 1.0, 1.0, 1.0]}, "run_times": ["search over shapes, conformers and spins, with the learned potential OrbMol-v2, 4 runs (5 to 17 atoms): 13 to 30 s each on 4 vCPUs (AMD EPYC, Intel Xeon).", "ωB97X-D3(BJ) relaxations and vibrations, and single points in four functionals, in PySCF, 2 runs (14 to 17 atoms): 279 to 282 s each on 8 vCPUs (AMD EPYC, Intel Xeon).", "ωB97X-D3(BJ) relaxations and vibrations, and single points in four functionals, in PySCF, 2 runs (5 to 8 atoms): 65 to 66 s each on 4 vCPUs (AMD EPYC).", "search for a reaction's path, with the learned potential OrbMol-v2, 2 runs (22 atoms): 555 to 798 s each on 16 vCPUs (AMD EPYC).", "ωB97X-D3(BJ) saddle search and vibrations, and single points in four functionals, in PySCF (22 atoms): 1,153 s on 8 vCPUs (AMD EPYC).", "CCSD(T) in a triple-zeta basis, and MP2 in that and a quadruple-zeta one, in PySCF (22 atoms): 5,407 s on 32 vCPUs (Intel Xeon).", "CCSD(T) in a triple-zeta basis, and MP2 in that and a quadruple-zeta one, in PySCF, 2 runs (14 to 17 atoms): 504 to 1,135 s each on 16 vCPUs (AMD EPYC).", "CCSD(T) in a triple-zeta basis, and MP2 in that and a quadruple-zeta one, in PySCF, 2 runs (5 to 8 atoms): 63 to 145 s each on 4 vCPUs (AMD EPYC)."]}